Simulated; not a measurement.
{"formula": "Na2Po5", "space_group": "C2/m", "property": "orbital make-up of the electronic states", "method": {"name": "r²SCAN+rVV10, with Löwdin's projections of the states", "program": "our DFT code", "known_error": "In our tests on 61 crystals, our DFT code and VASP agreed within 0.05 eV on a centre and 1 point on a share nine times in ten, but another choice of orbitals often changes a share by 10 to 60% of itself, and typically moves a centre by 0.1 eV, or by 0.3 for an early metal's d and 0.7 for a metal's p."}, "notes": ["Our DFT code projects the states on free atoms' orbitals, made orthogonal by Löwdin's method, and our own script averages over energy, so counts and shares are approximate.", "A shell's centre is the mean energy of the middle 80% of its filled states, over all its element's atoms, and its marks are the means around their 10% and 90% points. Its count includes its share of the bonds, so a formally empty shell has one too.", "Energies are from the Fermi level, and states are counted down to −17 eV. A shell may have gaps between its marks, so its centre is a mean and needn't be a level. Weight in a distant band can pull a mark far out, and the centre too.", "Densities of states are of both spins, and are converged to about 5%, except beside narrow peaks and in dips. Those at the Fermi level are averaged over about 0.1 eV, so beside a steep edge they take in its tail.", "The rest of the states lies in shells that aren't named, such as most elements' outer s, or in no orbital, as between the atoms. Most metals' empty p shells aren't projected on, so their neighbours' counts and shares take in part of that weight.", "These states are calculated without spin–orbit coupling, which would split Po 6p.", "The remaining notes are on the crystal's structure and ground state.", "Nearly all the compounds of Po from which the hull is built are copies of like elements' compounds, so a missing competing phase is likelier than usual."], "values": {"filled_shells": {"Po 6p": {"electrons_per_atom": 4.3, "centre_eV": -2.3, "lower_mark_eV": -4.5, "upper_mark_eV": -0.5}}, "states_at_the_fermi_level_per_eV_per_atom": 0.42, "mean_states_per_eV_per_atom_in_ranges_from_the_fermi_level": {"−1.5 to 0 eV": 0.75, "−0.3 to 0 eV": 0.56, "0 to 0.3 eV": 0.28, "0 to 1.5 eV": 0.23}, "shares_at_the_fermi_level_percent": {"Po 6p": 95, "the rest": 5}, "states_at_the_fermi_level_per_eV_per_atom_of_its_element": {"Po 6p": 0.56}}, "structure": {"cell": {"a": 10.535, "b": 8.637, "c": 5.916, "beta": 111.63}, "sites": [["Na", "4i", 0.3276, 0, 0.6867], ["Po", "2a", 0, 0, 0], ["Po", "8j", 0.1136, 0.2634, 0.759]], "relaxed_in": "r²SCAN+rVV10", "starting_structure": "a guess, made by putting other elements into another crystal's structure, with its cell estimated from like compounds, by learned potentials and a fit to DFT's volumes"}, "ground_state": {"method": "r²SCAN+rVV10", "program": "our DFT code", "energy_above_hull_meV_per_atom": 91, "magnetic_order": "none"}, "notes_on_the_results": {"notes": ["Within 1.5 eV of the Fermi level the density of states, per eV and atom and averaged over about 0.1 eV, is highest (0.91) at −0.70 eV. Within 1.5 eV of the Fermi level it is lowest (0.12) at +0.80 eV."]}, "run_times": {"this_property": ["Our DFT code, r²SCAN+rVV10 single point with density of states (7 atoms, 252 k-points, 1,200-point k-mesh for the density of states): 63 s on 16 vCPUs (Intel Xeon)."]}}